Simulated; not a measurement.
{"material": "Pm-3m KZnF₃(100) on R-3m Sr₃V₂O₈(0001)", "family": "junctions of semiconductors and insulators", "design": {"substrate": "Sr3V2O8", "film": "KZnF3", "fit": 1}, "method": "One abrupt interface between two stoichiometric slabs in vacuum, at 0 K, with the film strained to the substrate. Indices are on the axes of each space group's standard setting. Each crystal was relaxed beforehand in r²SCAN+rVV10 in VASP. The learned potential PET-MAD ranked its faces and endings, and with D3 chose the arrangement, and but for magnetic metals and some other magnets set the film's thinning and inner displacements and each slab's far face, which DFT holds as they are. r²SCAN+rVV10 in our DFT code (PAW, 480 eV, dipole correction) relaxed up to 6 Å on each side of the interface, and the same atoms of each slab alone, for up to three pairs of endings. The values are those of the pair with the highest work of separation less the cost of its two cuts, which is the potential's less what the bare slabs gain in DFT. Band edges are those of the unstrained bulk crystals in HSE06, plus any spin–orbit shift from r²SCAN in VASP, lined up by the atoms' potentials in each slab's middle, and followed to the interface along any field there.", "check_against_measurements": {"summary": "The valence offsets were compared with published measurements on 103 pairs, whatever face was measured, and the conduction offsets on 40, many of them derived from measured gaps. They were 0.91 and 0.93 eV off (root mean square). Half of the valence offsets were within 0.38 eV, but 19 missed by over 1 eV, and the worst by 3.9 eV. Sorted afterwards, those with a face that is said to be made neutral by a partly filled plane, or with a warning of a field, did no better than predicting no change, and those with a gap of over 6 eV were about 1.2 eV off. The work and the dipole are unchecked. About a fifth of the library was added after this comparison: most of its magnets, ordered alloys and semimetals, every crystal of over 24 atoms, and those with Pr, Nd or a noble gas.", "properties": {"valence offset": {"bar": "missed, with a mean error in a change of 0.92 eV, against a bar of 0.35 and 1.76 for predicting no change", "least_change_taken_as_resolved": "0.95 eV"}, "conduction offset": {"bar": "missed, with a mean error in a change of 0.70 eV, against a bar of 0.35 and 1.42 for predicting no change", "least_change_taken_as_resolved": "0.95 eV"}}}, "known_limit": "Our DFT code often warns that a k-mesh, which is shifted off Γ, lacks the crystal's symmetry. For 107 bulk crystals with that warning, the HSE06 gaps were within 0.1 eV of VASP's. Its effect on the slabs is untested.", "warnings": ["Nothing tests how far the two crystals would react in time, or whether this interface could be grown. Other faces, endings or oxygen contents can give very different values."], "substrate": {"formula": "Sr3V2O8", "space_group": "R-3m", "lattice_lengths_A": [5.579, 5.579, 20.135], "face": "(0001)", "cells_in_the_ending": 1, "outer_planes_before_relaxing": "Sr, O₃ at 0.6 Å, V at 1.2 Å, SrO at 2.5 Å", "on_the_relaxed_bare_face": "each element's outermost atom lies at a depth of 0.0 Å for Sr, 0.3 Å for O and 1.0 Å for V", "hse06_gap_eV": 5.23, "r2scan_rvv10_gap_without_spin_orbit_coupling_eV": 4.06, "spin_orbit_coupling_included": true, "bare_ionisation_energy_eV": 5.36, "bare_electron_affinity_eV": 0.13}, "film": {"formula": "KZnF3", "space_group": "Pm-3m", "lattice_lengths_A": [4.034, 4.034, 4.034], "face": "(100)", "cells_in_the_ending": 1, "outer_planes_before_relaxing": "ZnF₂, KF at 2.0 Å", "on_the_relaxed_bare_face": "each element's outermost atom lies at a depth of 0.0 Å for F, 0.1 Å for Zn and 2.0 Å for K", "note": "The lattice lengths are the unstrained crystal's, and the bare levels the strained film's.", "hse06_gap_eV": 6.38, "r2scan_rvv10_gap_without_spin_orbit_coupling_eV": 4.61, "spin_orbit_coupling_included": true, "bare_ionisation_energy_eV": 8.43, "bare_electron_affinity_eV": 2.05}, "fit": "5 cells of KZnF₃(100) on 3 of Sr₃V₂O₈(0001), with [011] along [1-210], in 80.9 Å² and 242 atoms; the film is strained by +1.6% and −2.2% in the plane and +0.5% along its normal", "values": {"valence_offset_eV": -1.0, "conduction_offset_eV": 0.15, "work_of_separation_J_per_m2": 1.0, "shortest_distance_across_A": 1.98, "interface_dipole_eV": 2.07, "alignment": "between types I and II, as the two conduction edges are nearly level"}, "standard_errors": {}, "definitions": {"valence_offset_eV": "The film's valence edge less the substrate's.", "conduction_offset_eV": "The film's conduction edge less the substrate's.", "work_of_separation_J_per_m2": "The energy to part the interface into two relaxed slabs, with the film still strained.", "shortest_distance_across_A": "The shortest distance between an atom of the substrate and one of the film.", "interface_dipole_eV": "How far joining raises the film's levels against the substrate's, from where a common vacuum level puts them."}, "search": ["the learned potential PET-MAD, with D3's dispersion, relaxed 32 placings of 2 pairs of endings, and has a work of separation of 1.00 J/m² for this one", "Sr₃V₂O₈ ends, before relaxing and in one cell of its face, in Sr, O₃ at 0.6 Å, V at 1.2 Å, SrO at 2.5 Å", "KZnF₃ ends, before relaxing and in one cell of its face, in ZnF₂, KF at 2.0 Å"], "other_endings": ["in the same DFT with KZnF₃ ending in KF, ZnF₂ at 2.0 Å, which ranks 0.42 J/m² behind: valence offset −1.48 eV, conduction offset −0.34 eV, dipole +0.16 eV and work of separation 0.58 J/m², with a bare ionisation energy of 7.00 eV for KZnF₃ and F–Sr nearest across (its joined cell's furthest atom, of K, moved 0.84 Å)"], "bonding": "shortest distance across 1.98 Å (Zn–O, the film's atom first); contacts within 1.17 times their covalent radii and 0.7 Å of both atoms' shortest: Zn–O 4.9 per nm² at 1.98–2.16 Å, F–Sr 9.9 per nm² at 2.47–2.68 Å, Zn–Sr 1.2 per nm² at 2.85 Å", "structure": {"cell_A": [[5.579, 0.0, 0.0], [-2.789, 14.494, 0.0], [0.0, 0.0, 51.84]], "symbols": "Sr O O O V O Sr O V O O O Sr Sr O O O V O Sr O V O O O Sr Sr O O O V O Sr O V O O O Sr Sr O O O V O Sr O V O O O Sr Sr O O O V O Sr O V O O O Sr Sr O O O V O Sr O V O O O Sr Sr O O O V O Sr O V O O O Sr Sr O O O V O Sr O V O O O Sr Sr O O O V O Sr O V O O O Sr K F Zn F F K F Zn F F K F Zn F F K F Zn F F K F Zn F F K F Zn F F K F Zn F F K F Zn F F K F Zn F F K F Zn F F K F Zn F F K F Zn F F K F Zn F F K F Zn F F K F Zn F F K F Zn F F K F Zn F F K F Zn F F K F Zn F F K F Zn F F K F Zn F F K F Zn F F K F Zn F F K F Zn F F K F Zn F F", "substrate_atoms": 117, "positions_from_the_learned_potential_A": [[5.48, 0.01, 6.61], [4.23, 2.18, 7.04], [1.51, 2.73, 7.24], [-0.37, 4.95, 6.85], [2.74, 1.61, 7.62], [2.98, 4.67, 8.89], [-0.16, 3.41, 9.02], [2.88, 1.29, 9.29], [2.78, 4.83, 10.56], [1.4, 3.99, 11.1], [4.16, 4.08, 11.23], [-0.07, 1.63, 11.06], [2.79, 1.61, 11.7], [0.0, 3.22, 13.12], [1.4, 0.81, 13.72], [4.18, 0.81, 13.72], [2.79, 3.22, 13.72], [2.79, 4.83, 14.31], [-0.0, 3.22, 15.53], [2.79, 1.61, 15.77], [2.79, 4.83, 16.01], [-0.0, 3.22, 17.23], [4.18, 2.42, 17.82], [1.4, 2.42, 17.82], [2.79, 0.0, 17.82], [2.79, 4.83, 18.42], [2.79, 1.61, 19.84], [1.46, 4.01, 20.53], [4.25, 4.12, 20.24], [-0.04, 1.65, 20.5], [-0.04, 3.29, 20.98], [3.07, 1.32, 22.3], [2.51, 14.39, 22.41], [-0.34, 3.57, 22.61], [2.59, 1.47, 23.93], [0.93, 1.2, 24.1], [3.57, 0.41, 24.94], [2.87, 3.08, 24.37], [-0.29, 3.22, 24.89], [2.69, 4.84, 6.61], [1.45, 7.01, 7.04], [-1.28, 7.56, 7.24], [2.42, 9.78, 6.85], [-0.05, 6.44, 7.62], [0.19, 9.51, 8.89], [2.62, 8.25, 9.02], [0.1, 6.12, 9.29], [-0.01, 9.66, 10.56], [-1.39, 8.82, 11.1], [1.37, 8.91, 11.23], [2.72, 6.47, 11.06], [-0.0, 6.44, 11.7], [2.79, 8.05, 13.12], [4.18, 5.64, 13.72], [1.39, 5.64, 13.72], [-0.0, 8.05, 13.72], [0.0, 9.66, 14.31], [2.79, 8.05, 15.53], [0.0, 6.44, 15.77], [0.0, 9.66, 16.01], [2.79, 8.05, 17.23], [1.39, 7.25, 17.82], [-1.39, 7.25, 17.82], [0.0, 4.83, 17.82], [-0.0, 9.66, 18.42], [0.0, 6.44, 19.84], [-1.26, 8.74, 20.45], [1.55, 8.89, 20.31], [2.78, 6.41, 20.41], [2.86, 8.0, 20.97], [-0.23, 6.75, 22.46], [2.93, 4.91, 22.57], [2.63, 7.99, 22.65], [0.03, 6.54, 24.14], [4.11, 5.99, 24.88], [1.2, 5.38, 24.38], [0.44, 8.06, 24.84], [3.07, 8.43, 25.05], [-0.1, 9.67, 6.61], [-1.34, 11.84, 7.04], [1.51, 12.39, 7.24], [2.42, 0.12, 6.85], [2.74, 11.27, 7.62], [-2.6, 14.34, 8.89], [-0.16, 13.08, 9.02], [2.88, 10.95, 9.29], [5.57, 0.0, 10.56], [1.4, 13.65, 11.1], [-1.42, 13.74, 11.23], [-0.07, 11.3, 11.06], [2.79, 11.27, 11.7], [0.0, 12.88, 13.12], [1.4, 10.47, 13.72], [-1.4, 10.47, 13.72], [2.79, 12.88, 13.72], [2.79, 14.49, 14.31], [0.0, 12.88, 15.53], [2.79, 11.27, 15.77], [2.79, 14.49, 16.01], [0.0, 12.88, 17.23], [-1.4, 12.08, 17.82], [1.4, 12.08, 17.82], [2.79, 9.66, 17.82], [2.79, 14.49, 18.42], [2.79, 11.27, 19.84], [1.35, 13.63, 20.31], [-1.37, 13.74, 20.44], [-0.02, 11.23, 20.47], [-0.01, 12.87, 21.02], [3.0, 11.88, 22.14], [0.29, 9.36, 22.39], [0.22, 12.94, 22.7], [3.09, 11.31, 23.73], [1.69, 10.45, 24.1], [-1.19, 10.27, 24.02], [-2.35, 12.55, 24.92], [0.34, 12.35, 25.1], [0.78, 11.85, 45.07], [-2.01, 11.85, 45.23], [-2.01, 11.85, 43.24], [2.18, 10.4, 43.19], [2.17, 13.3, 43.19], [0.78, 11.84, 41.17], [-2.01, 11.85, 41.2], [-2.01, 11.85, 39.18], [2.18, 10.4, 39.18], [2.18, 13.3, 39.18], [0.78, 11.85, 37.15], [-2.01, 11.85, 37.15], [-2.01, 11.85, 35.13], [2.18, 10.4, 35.13], [2.18, 13.3, 35.13], [0.78, 11.85, 33.1], [-2.01, 11.85, 33.1], [-2.04, 11.84, 31.04], [2.14, 10.4, 31.06], [2.16, 13.27, 31.06], [0.67, 11.82, 29.06], [-2.11, 11.75, 28.96], [-2.18, 11.93, 26.91], [2.22, 10.16, 26.81], [1.84, 13.14, 27.12], [3.57, 3.15, 45.07], [0.78, 3.15, 45.23], [0.78, 3.15, 43.24], [4.97, 1.7, 43.19], [-0.61, 4.6, 43.19], [3.57, 3.15, 41.17], [0.78, 3.15, 41.2], [0.78, 3.15, 39.18], [4.97, 1.7, 39.18], [-0.61, 4.6, 39.18], [3.57, 3.15, 37.15], [0.78, 3.15, 37.15], [0.78, 3.15, 35.13], [4.97, 1.7, 35.13], [-0.61, 4.6, 35.13], [3.57, 3.15, 33.1], [0.78, 3.15, 33.1], [0.8, 3.15, 31.19], [4.99, 1.68, 31.14], [-0.59, 4.63, 31.14], [3.68, 3.15, 29.19], [0.76, 3.19, 29.26], [1.05, 3.17, 27.4], [5.14, 1.86, 27.04], [-0.34, 4.55, 27.05], [0.78, 0.25, 45.07], [3.57, 0.25, 45.23], [3.57, 0.25, 43.24], [-0.61, 13.29, 43.19], [2.17, 1.7, 43.19], [0.78, 0.25, 41.17], [3.57, 0.25, 41.2], [3.57, 0.25, 39.18], [-0.61, 13.3, 39.18], [2.18, 1.7, 39.18], [0.78, 0.25, 37.15], [3.57, 0.25, 37.15], [3.57, 0.25, 35.13], [-0.61, 13.3, 35.13], [2.18, 1.7, 35.13], [0.78, 0.25, 33.1], [3.57, 0.25, 33.1], [3.58, 0.24, 31.05], [-0.63, 13.28, 31.0], [2.2, 1.69, 31.09], [0.81, 0.2, 29.04], [3.68, 0.31, 29.01], [3.64, 0.39, 26.93], [-0.75, 13.35, 27.11], [2.28, 1.75, 27.28], [3.57, 8.95, 45.07], [0.78, 8.95, 45.23], [0.78, 8.95, 43.24], [-0.61, 7.5, 43.19], [-0.61, 10.4, 43.19], [3.57, 8.95, 41.17], [0.78, 8.95, 41.2], [0.78, 8.95, 39.18], [-0.61, 7.5, 39.18], [-0.61, 10.4, 39.18], [3.57, 8.95, 37.15], [0.78, 8.95, 37.15], [0.78, 8.95, 35.13], [-0.61, 7.5, 35.13], [-0.61, 10.4, 35.13], [3.57, 8.95, 33.1], [0.78, 8.95, 33.1], [0.76, 8.96, 31.04], [-0.62, 7.52, 31.06], [-0.65, 10.4, 31.05], [3.47, 8.97, 29.06], [0.7, 9.0, 28.94], [0.61, 8.87, 26.86], [-0.96, 7.69, 27.11], [-0.57, 10.57, 26.78], [0.78, 6.05, 45.07], [3.57, 6.05, 45.23], [3.57, 6.05, 43.24], [2.18, 4.6, 43.19], [2.17, 7.5, 43.19], [0.78, 6.05, 41.17], [3.57, 6.05, 41.2], [3.57, 6.05, 39.18], [2.18, 4.6, 39.18], [2.18, 7.5, 39.18], [0.78, 6.05, 37.15], [3.57, 6.05, 37.15], [3.57, 6.05, 35.13], [2.18, 4.6, 35.13], [2.18, 7.5, 35.13], [0.78, 6.05, 33.1], [3.57, 6.05, 33.1], [3.59, 6.06, 31.05], [2.2, 4.62, 31.1], [2.17, 7.51, 31.01], [0.83, 6.11, 29.06], [3.67, 6.0, 29.01], [3.68, 5.93, 26.9], [2.41, 4.5, 27.19], [2.04, 7.37, 27.02]], "relaxed_positions_A": [[5.48, 0.01, 6.61], [4.23, 2.18, 7.04], [1.51, 2.73, 7.24], [-0.37, 4.95, 6.85], [2.74, 1.61, 7.62], [2.98, 4.67, 8.89], [-0.16, 3.41, 9.02], [2.88, 1.29, 9.29], [2.78, 4.83, 10.56], [1.4, 3.99, 11.1], [4.16, 4.08, 11.23], [-0.07, 1.63, 11.06], [2.79, 1.61, 11.7], [0.0, 3.22, 13.12], [1.4, 0.81, 13.72], [4.18, 0.81, 13.72], [2.79, 3.22, 13.72], [2.79, 4.83, 14.31], [0.0, 3.22, 15.53], [2.79, 1.61, 15.77], [2.79, 4.83, 16.01], [0.0, 3.22, 17.23], [4.18, 2.42, 17.82], [1.4, 2.42, 17.82], [2.79, 0.0, 17.82], [2.79, 4.83, 18.42], [2.79, 1.61, 19.84], [1.47, 3.97, 20.54], [4.27, 4.14, 20.24], [-0.08, 1.65, 20.51], [-0.04, 3.29, 20.98], [3.05, 1.34, 22.32], [2.51, 14.39, 22.4], [-0.35, 3.59, 22.61], [2.56, 1.47, 23.94], [0.9, 1.21, 24.1], [3.54, 0.4, 24.95], [2.85, 3.08, 24.41], [-0.31, 3.23, 24.89], [2.69, 4.84, 6.61], [1.45, 7.01, 7.04], [-1.28, 7.56, 7.24], [2.42, 9.78, 6.85], [-0.05, 6.44, 7.62], [0.19, 9.51, 8.89], [2.62, 8.25, 9.02], [0.1, 6.12, 9.29], [-0.01, 9.66, 10.56], [-1.39, 8.82, 11.1], [1.37, 8.91, 11.23], [2.72, 6.47, 11.06], [0.0, 6.44, 11.7], [2.79, 8.05, 13.12], [4.18, 5.64, 13.72], [1.39, 5.64, 13.72], [0.0, 8.05, 13.72], [0.0, 9.66, 14.31], [2.79, 8.05, 15.53], [0.0, 6.44, 15.77], [0.0, 9.66, 16.01], [2.79, 8.05, 17.23], [1.39, 7.25, 17.82], [-1.39, 7.25, 17.82], [0.0, 4.83, 17.82], [0.0, 9.66, 18.42], [0.0, 6.44, 19.84], [-1.25, 8.71, 20.45], [1.57, 8.92, 20.32], [2.75, 6.4, 20.42], [2.86, 8.01, 20.97], [-0.2, 6.75, 22.46], [2.91, 4.91, 22.56], [2.66, 8.02, 22.65], [0.04, 6.54, 24.14], [4.11, 6.0, 24.86], [1.21, 5.39, 24.4], [0.44, 8.08, 24.85], [3.08, 8.43, 25.05], [-0.1, 9.67, 6.61], [-1.34, 11.84, 7.04], [1.51, 12.39, 7.24], [2.42, 0.12, 6.85], [2.74, 11.27, 7.62], [-2.6, 14.34, 8.89], [-0.16, 13.08, 9.02], [2.88, 10.95, 9.29], [5.57, 0.0, 10.56], [1.4, 13.65, 11.1], [-1.42, 13.74, 11.23], [-0.07, 11.3, 11.06], [2.79, 11.27, 11.7], [0.0, 12.88, 13.12], [1.4, 10.47, 13.72], [-1.4, 10.47, 13.72], [2.79, 12.88, 13.72], [2.79, 14.49, 14.31], [0.0, 12.88, 15.53], [2.79, 11.27, 15.77], [2.79, 14.49, 16.01], [0.0, 12.88, 17.23], [-1.4, 12.08, 17.82], [1.4, 12.08, 17.82], [2.79, 9.66, 17.82], [2.79, 14.49, 18.42], [2.79, 11.27, 19.84], [1.35, 13.61, 20.31], [-1.38, 13.75, 20.45], [-0.05, 11.23, 20.47], [-0.02, 12.87, 21.02], [3.0, 11.87, 22.15], [0.29, 9.38, 22.39], [0.22, 12.93, 22.7], [3.09, 11.31, 23.74], [1.7, 10.44, 24.13], [-1.17, 10.29, 24.04], [-2.36, 12.57, 24.91], [0.34, 12.34, 25.09], [0.78, 11.85, 45.06], [-2.01, 11.84, 45.22], [-2.01, 11.84, 43.23], [2.17, 10.39, 43.18], [2.17, 13.3, 43.18], [0.78, 11.84, 41.16], [-2.01, 11.84, 41.19], [-2.01, 11.84, 39.17], [2.17, 10.39, 39.17], [2.17, 13.29, 39.17], [0.78, 11.84, 37.14], [-2.01, 11.84, 37.14], [-2.01, 11.84, 35.12], [2.17, 10.39, 35.12], [2.17, 13.29, 35.12], [0.78, 11.84, 33.09], [-2.01, 11.84, 33.09], [-2.04, 11.83, 31.03], [2.13, 10.39, 31.06], [2.16, 13.27, 31.06], [0.67, 11.81, 29.05], [-2.12, 11.75, 28.96], [-2.19, 11.92, 26.91], [2.22, 10.16, 26.83], [1.84, 13.13, 27.12], [3.57, 3.15, 45.06], [0.77, 3.15, 45.22], [0.78, 3.15, 43.23], [4.96, 1.7, 43.18], [-0.62, 4.6, 43.18], [3.57, 3.15, 41.16], [0.78, 3.15, 41.19], [0.78, 3.15, 39.17], [4.96, 1.7, 39.17], [-0.62, 4.6, 39.17], [3.57, 3.15, 37.14], [0.78, 3.15, 37.14], [0.78, 3.15, 35.12], [4.96, 1.7, 35.12], [-0.62, 4.6, 35.12], [3.57, 3.15, 33.09], [0.78, 3.15, 33.09], [0.8, 3.15, 31.17], [4.99, 1.68, 31.13], [-0.59, 4.62, 31.14], [3.68, 3.15, 29.19], [0.76, 3.2, 29.25], [1.04, 3.17, 27.39], [5.14, 1.85, 27.02], [-0.36, 4.55, 27.05], [0.78, 0.25, 45.06], [3.56, 0.25, 45.22], [3.57, 0.25, 43.23], [-0.62, 13.29, 43.18], [2.17, 1.7, 43.18], [0.78, 0.25, 41.16], [3.57, 0.25, 41.19], [3.57, 0.25, 39.17], [-0.62, 13.29, 39.17], [2.17, 1.7, 39.17], [0.78, 0.25, 37.14], [3.57, 0.25, 37.14], [3.57, 0.25, 35.12], [-0.62, 13.29, 35.12], [2.17, 1.7, 35.12], [0.78, 0.25, 33.09], [3.57, 0.25, 33.09], [3.58, 0.24, 31.04], [-0.63, 13.28, 31.0], [2.2, 1.68, 31.08], [0.81, 0.19, 29.04], [3.69, 0.3, 29.02], [3.64, 0.39, 26.93], [-0.75, 13.33, 27.11], [2.27, 1.73, 27.32], [3.57, 8.95, 45.06], [0.77, 8.95, 45.22], [0.78, 8.95, 43.23], [-0.62, 7.49, 43.18], [-0.62, 10.4, 43.18], [3.57, 8.94, 41.16], [0.78, 8.95, 41.19], [0.78, 8.94, 39.17], [-0.62, 7.5, 39.17], [-0.62, 10.39, 39.17], [3.57, 8.94, 37.14], [0.78, 8.94, 37.14], [0.78, 8.94, 35.12], [-0.62, 7.5, 35.12], [-0.62, 10.39, 35.12], [3.57, 8.94, 33.09], [0.78, 8.94, 33.09], [0.75, 8.95, 31.03], [-0.63, 7.52, 31.06], [-0.65, 10.39, 31.05], [3.46, 8.96, 29.05], [0.7, 8.99, 28.94], [0.6, 8.86, 26.85], [-0.96, 7.68, 27.12], [-0.57, 10.56, 26.79], [0.78, 6.05, 45.06], [3.56, 6.05, 45.22], [3.57, 6.05, 43.23], [2.17, 4.6, 43.18], [2.17, 7.5, 43.18], [0.78, 6.04, 41.16], [3.57, 6.05, 41.19], [3.57, 6.05, 39.17], [2.17, 4.6, 39.17], [2.17, 7.5, 39.17], [0.78, 6.05, 37.14], [3.57, 6.05, 37.14], [3.57, 6.05, 35.12], [2.17, 4.6, 35.12], [2.17, 7.5, 35.12], [0.78, 6.05, 33.09], [3.57, 6.05, 33.09], [3.58, 6.06, 31.04], [2.2, 4.61, 31.1], [2.16, 7.51, 31.01], [0.82, 6.11, 29.04], [3.66, 6.0, 29.01], [3.67, 5.92, 26.88], [2.4, 4.5, 27.2], [2.04, 7.36, 27.02]], "largest_force_eV_per_A": 0.013}, "run_times": ["structure search with the learned potential PET-MAD and D3 (242 atoms): 665 s on 16 vCPUs (AMD EPYC).", "r²SCAN+rVV10 potentials and edges of a bulk crystal in our DFT code, 2 runs (5 to 13 atoms): 6 to 11 s each on 16 vCPUs (AMD EPYC).", "HSE06 band edges of a bulk crystal in our DFT code, 2 runs (5 to 13 atoms): 7 to 22 s each on 16 vCPUs (AMD EPYC).", "r²SCAN+rVV10 relaxation of a slab in our DFT code, 5 runs (117 to 242 atoms): 56 to 835 s each on 16 vCPUs (AMD EPYC).", "r²SCAN+rVV10 single point of a slab in our DFT code, 5 runs (117 to 242 atoms): 50 to 406 s each on 16 vCPUs (AMD EPYC, Intel Xeon)."]}